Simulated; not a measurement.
{"reaction": "Ru(EtCp)(dmpd) + HCOOH → Ru(EtCp)(HCOO) + Hdmpd", "what": "Protolysis in the gas: the HCOO of HCOOH takes the place of dmpd on Ru, and that leaves with its H.", "abbreviations": {"dmpd": "2,4-dimethylpentadienyl, C7H11", "Hdmpd": "2,4-dimethyl-1,3-pentadiene, C7H12", "EtCp": "ethylcyclopentadienyl, C7H9", "HCOO": "formate"}, "about": "One reaction of two uncharged molecules in the gas. The first is a precursor for atomic layer or chemical vapour deposition, a fragment of one or the product of its earlier exchanges, and the other a co-reactant, etchant, by-product or radical that it may meet. Such reactions run where doses overlap, and are only analogues of those on a surface. The reaction was listed by rule, so the same pair may react faster in another way, and its molecules may never have been made. Each is taken as a monomer, though some, such as BH3 and many of Al's, dimerise. Formulas show which atoms are joined, and no multiple bonds.", "method": {"program": "PySCF 2.15.1, in Gaussian basis sets with density fitting. Elements beyond Kr have scalar-relativistic core potentials, and lighter ones no relativity.", "search": "The learned potential OrbMol-v2 searched each molecule's shapes, conformers and spins. It sought the path from random guesses with the bonds half made, and by drawing the free molecules together, and followed each saddle down on both sides. Isomers of one complex are taken to interconvert freely.", "structures": "The lowest few forms of each molecule and the lowest path's saddles were relaxed in ωB97X-D3(BJ), in def2-TZVP with def2-SVP on C and H. So were that path's intermediates, and the reactants' complex and the deepest one where the potential binds them by over 34 kJ/mol, in one whole spin. That functional also gave the harmonic vibrations (by finite differences), the dipoles, the Mayer bond orders and the Hirshfeld charges, whose free atoms are spherical, spin-restricted Hartree–Fock ones.", "energies": "Single points on those structures in def2-TZVPD, with no counterpoise correction. ωB97M-V is the main method, and each molecule has the spin that is lowest in it. Open shells are unrestricted, and so is a singlet saddle, pair's complex or molecule with a partly filled d shell, where ωB97X-D3(BJ) finds that lower. Those states were tested for stability only in that functional, from which the others start. The d⁰ molecules of Cr, Ru and Os were tested too, unless a doubt says otherwise, but are taken as open shells only where all four functionals prefer that by 8 kJ/mol or more, since exact exchange favours it. Other singlet molecules are restricted and untested. r²SCAN has no exact exchange, and usually puts barriers too low. Spin–orbit coupling is left out, but for the levels of free O, OH and halogen atoms, which are from separate first-order PBE0 runs in our DFT code.", "thermal_terms": "Ideal gases at 1 bar, of rigid rotors with unscaled harmonic vibrations, each in one conformer. The entropy of modes under about 100 cm⁻¹ is damped by Grimme's formula. All the methods share these terms.", "rates": "Transition-state theory from the free reactants over each saddle, with Eckart's tunnelling. That is in series with their meeting, as hard spheres 5 Å across, and with the products' parting, by detailed balance with such a meeting (or for a single product, with its falling apart at kT/h). They're forward rates, in the limit of high pressure, with any complex in a steady state. An error of 10 kJ/mol changes one eightfold at 300 °C. The shared entropies' error can be tenfold too, and isn't in the spread."}, "known_errors": ["Against measurements on small molecules, ωB97M-V missed three of our five marks. Its reaction enthalpies are off by 7 kJ/mol on average (8%) in 27 cases with no transition metal, which passed, and by 20 (24%) in 14 with one, which missed. Its 16 rates of abstraction are off threefold on average, which passed. Its 12 other rates are off twentyfold, and their changes between like cases by 106%, which missed. The worst are its only two of transition metals: Ti(NMe2)4 with NH3 is ten million times too slow, for no known reason, and Fe(CO)4 with H2, which changes spin, 20,000 times too fast. Its 20 activation energies are off by 7 kJ/mol (42%), which missed. In that order CCSD(T), which lacks that Ti case, is off by 6%, 16%, elevenfold, eightfold and 21%. Four more cases have no calculated rate. Nearly all the rates are of silanes and germanes, and none is of Mo, W, Ru, Rh or Ir, nor of an exchange between centres, a silylation, an addition to an oxo or a transfer of O.", "In 47 random cases with a rate, most of them small, a separate search from other random starts gave one over ten times higher in 1 (2%), by 300,000 times, and over ten times lower in 2.", "DFT refines only the potential's lowest saddle for a stage, unless that fails. "], "molecules": {"Ru(EtCp)(dmpd)": {"spin": "singlet", "reacting_bonds": ["Ru–C 2.13 Å, order 0.51; summed over that group's 5 donor atoms, 2.96"], "charges_e": ["Ru +0.34"], "dipole_D": 1.03, "symmetry_number": 1}, "HCOOH": {"spin": "singlet", "reacting_bonds": ["H–O 0.97 Å, order 0.95"], "dipole_D": 1.52, "symmetry_number": 1}, "Ru(EtCp)(HCOO)": {"spin": "singlet", "reacting_bonds": ["Ru–O 2.17 Å, order 0.39; summed over that group's 2 donor atoms, 0.77"], "charges_e": ["Ru +0.37"], "dipole_D": 1.79, "symmetry_number": 1}, "Hdmpd": {"spin": "singlet", "reacting_bonds": ["H–C 1.10 Å, order 0.96"], "dipole_D": 0.53, "symmetry_number": 1}}, "reaction_enthalpy_at_298_K_kJ_mol": {"ωB97M-V": 108.7, "PW6B95-D3(BJ)": 107.9, "PBE0-D3(BJ)": 122.0, "r²SCAN-D4": 113.3, "range": "14.1 kJ/mol, 12% of their mean size", "signs": "agree"}, "of_which_zero_point_kJ_mol": -7.0, "reaction_entropy_at_298_K_J_mol_K": 65.1, "ωB97M-V_reaction_free_energy_at_1_bar_kJ_mol": {"100 °C": 84.9, "200 °C": 79.2, "300 °C": 73.6, "400 °C": 68.0}, "paths": [{"whole_spin": "singlet", "tries": 248, "path": "The lowest found. A lower one may exist.", "stages": [{"saddle_between": "the reactants' complex and the products' complex, by descents on the potential, whose saddle is like this one", "imaginary_mode_cm-1": "1195i", "enthalpy_over_the_free_reactants_at_298_K_kJ_mol": {"ωB97M-V": 65.1, "PW6B95-D3(BJ)": 68.2, "PBE0-D3(BJ)": 61.0, "r²SCAN-D4": 43.7, "range": "24.5 kJ/mol, 41% of their mean size", "signs": "agree"}, "of_which_zero_point_kJ_mol": -10.6, "entropy_at_298_K_J_mol_K": -178.2, "parting": ["Ru–C 2.09 Å, order 0.57; summed over that group's 5 donor atoms, 1.84", "H–O 1.33 Å, order 0.35"], "forming": ["Ru–O 2.15 Å, order 0.40; summed over that group's 2 donor atoms, 0.45", "H–C 1.59 Å, order 0.30"], "other_bonds_between_the_two": ["Ru–H 1.90 Å, order 0.28"], "charge_on_the_first_reactants_atoms_e": 0.16, "structure_Å": "Ru 0.00 0.00 0.00; C -1.21 0.42 1.77; H -1.46 1.48 1.92; H -1.11 -0.13 2.71; C -1.95 -0.26 0.71; C -2.50 -1.64 0.95; H -1.95 -2.14 1.76; H -3.56 -1.57 1.27; H -2.47 -2.28 0.06; C -2.04 0.50 -0.50; H -2.00 1.59 -0.38; C -2.63 0.08 -1.80; C -3.57 -0.86 -1.97; H -3.96 -1.08 -2.97; H -4.02 -1.40 -1.14; C -2.12 0.89 -2.97; H -2.56 0.55 -3.92; H -1.02 0.83 -3.03; H -2.37 1.95 -2.84; C 2.54 1.42 -2.58; H 1.58 1.93 -2.39; H 3.30 2.19 -2.82; H 2.43 0.79 -3.48; C 2.98 0.60 -1.37; H 3.93 0.09 -1.59; H 3.18 1.27 -0.51; C 1.98 -0.44 -0.94; C 1.92 -1.04 0.35; H 2.60 -0.82 1.18; C 0.81 -1.95 0.37; H 0.52 -2.58 1.21; C 0.20 -1.91 -0.92; H -0.66 -2.50 -1.25; C 0.92 -0.98 -1.74; H 0.72 -0.75 -2.78; O 0.38 2.11 -0.16; C 0.91 2.57 0.88; H 1.27 3.62 0.85; O 1.06 1.93 1.95; H 0.31 0.88 1.65"}], "lowest_complexes_found": [{"what": "the reactants' complex", "enthalpy_over_the_free_reactants_at_298_K_kJ_mol": {"ωB97M-V": -39.8, "PW6B95-D3(BJ)": -38.9, "PBE0-D3(BJ)": -38.5, "r²SCAN-D4": -39.5, "range": "1.3 kJ/mol, 3% of their mean size", "signs": "agree"}, "entropy_at_298_K_J_mol_K": -163.1, "parting": ["Ru–C 2.14 Å, order 0.51; summed over that group's 5 donor atoms, 2.97", "H–O 0.99 Å, order 0.85"], "forming": ["Ru–O 3.49 Å, order 0.00", "H–C 2.35 Å, order 0.03"], "charge_on_the_first_reactants_atoms_e": 0.08}]}], "rates": {"°C": [100, 200, 300, 400], "log10_rate_constant_cm3_per_molecule_and_s": {"ωB97M-V": [-24.9, -22.8, -21.4, -20.4], "PW6B95-D3(BJ)": [-25.3, -23.2, -21.7, -20.7], "PBE0-D3(BJ)": [-24.4, -22.4, -21.1, -20.1], "r²SCAN-D4": [-22.3, -20.5, -19.5, -18.8], "range": [3.0, 2.7, 2.2, 1.9]}, "ωB97M-V_log10_chance_per_collision": [-15.4, -13.4, -12.1, -11.1], "ωB97M-V_limited_at_300_°C_by": "a saddle", "ωB97M-V_tunnelling_factor_at_the_highest_saddle": [1.0, 1.0, 1.0, 1.0]}, "doubts": ["Some of these results are doubtful; see the notes after them."], "notes_on_the_results": {"doubts": ["On the potential the singlet saddle's descent towards the reactants stops in a strained form, about 31 kJ/mol over them. The way between the two wasn't sought, so the barrier may be higher."]}, "run_times": ["search over shapes, conformers and spins, with the learned potential OrbMol-v2 (35 atoms): 311 s on 16 vCPUs (AMD EPYC).", "ωB97X-D3(BJ) relaxations and vibrations, and single points in four functionals, in PySCF, 2 runs (21 to 35 atoms): 4,171 to 7,988 s each on 16 vCPUs (AMD EPYC, Intel Xeon).", "search over shapes, conformers and spins, with the learned potential OrbMol-v2, 3 runs (5 to 21 atoms): 21 to 162 s each on 4 vCPUs (AMD EPYC).", "ωB97X-D3(BJ) relaxations and vibrations, and single points in four functionals, in PySCF (5 atoms): 63 s on 4 vCPUs (AMD EPYC).", "ωB97X-D3(BJ) relaxations and vibrations, and single points in four functionals, in PySCF (19 atoms): 554 s on 8 vCPUs (AMD EPYC).", "search for a reaction's path, with the learned potential OrbMol-v2, 2 runs (40 atoms): 3,314 to 4,883 s each on 16 vCPUs (AMD EPYC).", "ωB97X-D3(BJ) saddle search and vibrations, and single points in four functionals, in PySCF (40 atoms): 9,430 s on 16 vCPUs (Intel Xeon).", "ωB97X-D3(BJ) relaxation of a complex, its vibrations, and single points in four functionals, in PySCF (40 atoms): 8,911 s on 16 vCPUs (AMD EPYC)."]}